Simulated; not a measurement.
{"material": "amorphous Al₄₉Si₂₉Mg₁₇Ti₅ oxide", "family": "silicate, aluminate and oxynitride glasses", "design": {"Al": 49, "Mg": 17, "Sr": 0, "La": 0, "Y": 0, "Sc": 0, "Ta": 0, "Ti": 5, "nitrogen": 0}, "nominal_atomic_percent": {"Al": 18.96, "Si": 11.22, "Mg": 6.58, "Ti": 1.93, "O": 61.31}, "method": "One small cell of this glass, which a learned potential quenched from the melt. r²SCAN in the DFT code relaxed the atoms without spin, in a cell whose volume the potential had set, and HSE06 was run on the result. A gap lies between a cell's highest filled and lowest empty levels at Γ, so tail and defect states count. The formation energy is from the elements' crystals and O₂ and N₂ molecules, with no correction. The quench is many orders of magnitude faster than any real melt's, and the glass has no hydrogen or pores, so a deposited film may be denser or lighter. This composition may crystallise or unmix when it is really melted.", "check_against_measurements": "None of these values has been checked against measurements.", "atoms_in_the_cell": {"Al": 16, "Mg": 6, "O": 50, "Si": 9, "Ti": 1}, "shows_crystalline_order": false, "formation_energy_ev_per_atom": -3.038, "r2scan_gap_ev": 3.219, "hse06_gap_ev": 4.582, "relaxation": {"converged": true, "steps": 7, "energy_change_ev": -0.091, "largest_force_left_ev_per_angstrom": 0.053}, "structure_from_the_learned_potential": {"cubic_cell_side_angstrom": 10.136, "positions_angstrom": {"Al": [[2.805, 1.955, 0.938], [3.507, 9.266, 2.215], [2.914, 2.354, 8.477], [0.784, 6.07, 9.617], [2.797, 5.7, 5.171], [7.107, 2.638, 9.934], [5.145, 0.238, 9.953], [8.411, 2.308, 7.674], [6.842, 5.166, 1.837], [5.85, 3.072, 4.426], [10.054, 3.646, 3.054], [3.713, 5.034, 0.07], [4.272, 4.385, 2.723], [2.066, 6.375, 2.396], [1.598, 7.686, 6.889], [7.924, 8.321, 2.544]], "Mg": [[8.558, 0.975, 4.44], [0.827, 8.538, 4.22], [4.19, 10.1, 6.858], [5.521, 7.302, 0.502], [0.79, 4.39, 7.313], [5.251, 3.616, 7.425]], "O": [[1.346, 2.684, 3.621], [0.203, 0.24, 3.742], [1.612, 2.527, 7.287], [2.455, 0.713, 2.189], [4.274, 6.461, 9.153], [6.728, 3.916, 5.719], [3.397, 3.495, 1.466], [9.905, 2.941, 1.515], [4.87, 5.546, 1.335], [8.865, 5.595, 5.115], [9.329, 7.606, 3.443], [2.126, 5.886, 0.671], [8.506, 5.039, 2.633], [9.426, 9.523, 8.837], [5.58, 9.714, 8.349], [1.201, 6.345, 7.93], [2.481, 0.846, 4.917], [9.719, 7.192, 10.074], [4.487, 9.003, 0.766], [8.906, 3.046, 4.352], [5.572, 9.515, 5.75], [0.258, 4.413, 9.354], [3.976, 5.71, 6.501], [4.097, 3.297, 4.472], [8.897, 0.947, 6.645], [2.218, 8.117, 2.618], [3.285, 5.653, 3.468], [4.735, 9.74, 3.304], [0.671, 5.42, 3.165], [1.777, 7.123, 5.247], [7.249, 8.039, 9.324], [1.514, 2.243, 9.895], [6.473, 1.468, 4.379], [6.321, 1.28, 0.485], [1.814, 4.337, 5.612], [7.916, 8.731, 6.91], [6.915, 7.003, 1.953], [3.662, 1.189, 9.694], [6.773, 2.655, 8.17], [3.762, 3.869, 8.869], [8.559, 9.174, 1.191], [8.934, 2.243, 9.372], [0.421, 8.948, 6.507], [4.002, 2.02, 6.953], [3.262, 8.201, 7.345], [9.075, 3.735, 6.893], [7.112, 4.218, 0.42], [5.814, 7.275, 7.291], [7.404, 9.444, 3.767], [6.003, 4.128, 3.057]], "Si": [[4.272, 6.89, 7.587], [9.258, 9.582, 7.224], [1.558, 1.09, 3.58], [6.614, 8.542, 7.841], [8.341, 4.097, 5.494], [9.311, 6.019, 3.603], [5.943, 10.018, 4.3], [8.77, 8.465, 9.921], [0.068, 2.987, 10.101]], "Ti": [[2.628, 2.627, 5.624]]}}, "structure_relaxed_by_dft": {"cubic_cell_side_angstrom": 10.136, "positions_angstrom": {"Al": [[2.797, 1.942, 0.944], [3.509, 9.259, 2.211], [2.894, 2.346, 8.48], [0.764, 6.075, 9.616], [2.807, 5.695, 5.162], [7.102, 2.623, 9.961], [5.159, 0.241, 9.98], [8.386, 2.309, 7.677], [6.865, 5.156, 1.824], [5.862, 3.078, 4.411], [10.066, 3.645, 3.049], [3.704, 5.041, 0.037], [4.283, 4.397, 2.683], [2.085, 6.365, 2.377], [1.592, 7.695, 6.885], [7.906, 8.32, 2.536]], "Mg": [[8.539, 0.968, 4.414], [0.819, 8.523, 4.195], [4.217, 10.102, 6.882], [5.511, 7.294, 0.503], [0.79, 4.398, 7.307], [5.238, 3.591, 7.438]], "O": [[1.346, 2.684, 3.643], [0.198, 0.234, 3.734], [1.612, 2.525, 7.269], [2.451, 0.705, 2.202], [4.267, 6.472, 9.138], [6.752, 3.905, 5.708], [3.39, 3.473, 1.474], [9.914, 2.962, 1.504], [4.855, 5.54, 1.307], [8.918, 5.587, 5.117], [9.323, 7.601, 3.423], [2.121, 5.875, 0.656], [8.51, 5.014, 2.65], [9.448, 9.499, 8.843], [5.602, 9.73, 8.365], [1.188, 6.363, 7.932], [2.466, 0.834, 4.921], [9.711, 7.183, 0.004], [4.486, 8.996, 0.765], [8.915, 3.039, 4.348], [5.571, 9.546, 5.746], [0.264, 4.409, 9.335], [3.961, 5.746, 6.508], [4.118, 3.292, 4.541], [8.902, 0.946, 6.659], [2.217, 8.105, 2.622], [3.294, 5.641, 3.458], [4.731, 9.76, 3.297], [0.677, 5.429, 3.148], [1.781, 7.125, 5.242], [7.258, 8.056, 9.34], [1.515, 2.24, 9.889], [6.487, 1.47, 4.354], [6.318, 1.282, 0.537], [1.825, 4.339, 5.619], [7.921, 8.737, 6.918], [6.916, 6.993, 1.935], [3.673, 1.198, 9.698], [6.749, 2.617, 8.191], [3.733, 3.872, 8.849], [8.539, 9.207, 1.201], [8.938, 2.238, 9.368], [0.415, 8.96, 6.483], [3.978, 2.001, 6.975], [3.251, 8.234, 7.339], [9.066, 3.734, 6.897], [7.121, 4.216, 0.404], [5.809, 7.302, 7.289], [7.394, 9.433, 3.778], [5.995, 4.121, 3.034]], "Si": [[4.265, 6.923, 7.582], [9.262, 9.584, 7.232], [1.553, 1.089, 3.593], [6.625, 8.55, 7.862], [8.359, 4.097, 5.489], [9.321, 6.019, 3.591], [5.942, 10.027, 4.296], [8.776, 8.473, 9.951], [0.068, 2.987, 10.089]], "Ti": [[2.617, 2.624, 5.629]]}}, "run_times": ["a learned potential's quench at 7 K/ps in LAMMPS, 4 melts to a run, 4 runs (400 to 401 atoms): 4,846 to 5,487 s each on 4 vCPUs (AMD EPYC).", "a learned potential's quench of 6 small cells in LAMMPS (83 atoms): 226 s on 4 vCPUs (AMD EPYC).", "r²SCAN relaxation, 6 runs (78 to 83 atoms): 17 to 71 s each on 16 vCPUs (AMD EPYC, Intel Xeon).", "r²SCAN single point, 6 runs (78 to 83 atoms): 6 to 22 s each on 16 vCPUs (AMD EPYC, Intel Xeon).", "HSE06 single point, 6 runs (78 to 83 atoms): 13 to 28 s each on 16 vCPUs (AMD EPYC, Intel Xeon)."]}